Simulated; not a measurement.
{"material": "amorphous Si₅₀Sc₂₇La₂₃ oxide", "family": "silicate, aluminate and oxynitride glasses", "design": {"Al": 0, "Mg": 0, "Sr": 0, "La": 23, "Y": 0, "Sc": 27, "Ta": 0, "Ti": 0, "nitrogen": 0}, "nominal_atomic_percent": {"Si": 18.18, "Sc": 9.82, "La": 8.36, "O": 63.64}, "method": "One small cell of this glass, which a learned potential quenched from the melt. r²SCAN in the DFT code relaxed the atoms without spin, in a cell whose volume the potential had set, and HSE06 was run on the result. A gap lies between a cell's highest filled and lowest empty levels at Γ, so tail and defect states count. The formation energy is from the elements' crystals and O₂ and N₂ molecules, with no correction. The quench is many orders of magnitude faster than any real melt's, and the glass has no hydrogen or pores, so a deposited film may be denser or lighter. This composition may crystallise or unmix when it is really melted.", "check_against_measurements": "None of these values has been checked against measurements.", "atoms_in_the_cell": {"La": 7, "O": 49, "Sc": 7, "Si": 14}, "shows_crystalline_order": false, "formation_energy_ev_per_atom": -3.331, "r2scan_gap_ev": 4.421, "hse06_gap_ev": 5.601, "relaxation": {"converged": true, "steps": 8, "energy_change_ev": -0.104, "largest_force_left_ev_per_angstrom": 0.023}, "structure_from_the_learned_potential": {"cubic_cell_side_angstrom": 10.256, "positions_angstrom": {"La": [[8.067, 6.4, 0.843], [9.134, 3.318, 3.482], [1.024, 1.551, 7.962], [5.184, 9.856, 0.017], [7.214, 2.957, 8.226], [3.755, 3.294, 10.063], [4.193, 6.886, 2.069]], "O": [[7.214, 1.057, 6.693], [5.484, 2.652, 2.822], [3.442, 2.77, 5.049], [1.784, 5.771, 2.525], [5.749, 7.331, 10.118], [0.868, 4.432, 7.508], [3.234, 0.576, 6.197], [8.334, 8.909, 0.806], [1.508, 8.434, 3.893], [2.907, 10.081, 8.684], [3.273, 8.573, 0.853], [0.714, 9.768, 1.764], [8.55, 4.825, 6.863], [6.449, 0.323, 1.956], [7.791, 8.912, 6.544], [10.091, 9.849, 9.343], [3.131, 3.025, 7.742], [2.104, 5.212, 10.131], [9.036, 6.676, 3.214], [10.191, 4.335, 1.134], [10.184, 0.483, 3.923], [7.186, 6.765, 5.12], [6.827, 5.016, 9.46], [7.681, 1.436, 3.899], [3.437, 5.229, 6.243], [5.167, 5.172, 3.863], [0.403, 9.779, 6.685], [5.064, 0.656, 4.316], [9.409, 1.947, 1.575], [4.853, 4.738, 1.393], [0.144, 7.245, 6.083], [7.364, 4.411, 2.433], [6.212, 6.622, 7.498], [8.601, 7.58, 8.852], [6.539, 7.347, 2.587], [9.351, 2.696, 9.269], [1.317, 7.572, 8.391], [8.191, 9.04, 3.907], [0.136, 4.719, 4.906], [5.452, 1.841, 9.525], [0.32, 6.975, 0.699], [7.341, 9.909, 8.907], [1.452, 2.348, 0.028], [2.525, 0.67, 3.588], [5.482, 3.757, 6.526], [9.738, 2.524, 6.189], [4.244, 5.48, 8.85], [5.197, 9.508, 7.456], [2.765, 8.367, 6.587]], "Sc": [[1.378, 8.728, 0.061], [2.309, 5.717, 8.081], [0.596, 6.636, 4.088], [8.775, 0.02, 2.248], [8.28, 6.901, 6.947], [8.824, 0.167, 5.424], [5.498, 5.667, 5.792]], "Si": [[7.683, 7.487, 3.743], [8.686, 9.075, 9.485], [1.08, 5.593, 1.057], [3.831, 3.627, 6.408], [9.983, 4.158, 6.41], [10.184, 2.785, 0.399], [1.089, 8.305, 6.915], [6.803, 9.896, 7.331], [6.174, 1.239, 3.258], [1.236, 9.919, 3.306], [5.718, 6.142, 8.99], [3.549, 9.652, 7.261], [3.569, 1.176, 4.724], [5.761, 4.246, 2.661]]}}, "structure_relaxed_by_dft": {"cubic_cell_side_angstrom": 10.256, "positions_angstrom": {"La": [[8.048, 6.391, 0.844], [9.201, 3.271, 3.502], [1.021, 1.589, 7.958], [5.198, 9.857, 0.01], [7.226, 2.96, 8.197], [3.797, 3.304, 10.067], [4.175, 6.831, 1.976]], "O": [[7.22, 1.031, 6.67], [5.47, 2.649, 2.812], [3.424, 2.779, 5.047], [1.76, 5.8, 2.524], [5.742, 7.306, 10.104], [0.866, 4.46, 7.524], [3.231, 0.587, 6.201], [8.314, 8.918, 0.804], [1.475, 8.464, 3.935], [2.928, 10.08, 8.687], [3.248, 8.568, 0.84], [0.692, 9.762, 1.785], [8.546, 4.833, 6.893], [6.415, 0.303, 1.977], [7.786, 8.888, 6.537], [10.087, 9.85, 9.349], [3.133, 3.018, 7.743], [2.151, 5.264, 10.18], [9.058, 6.712, 3.198], [10.196, 4.339, 1.116], [10.168, 0.515, 3.929], [7.207, 6.739, 5.104], [6.843, 5.003, 9.443], [7.667, 1.441, 3.891], [3.425, 5.233, 6.259], [5.17, 5.163, 3.854], [0.387, 9.784, 6.68], [5.05, 0.668, 4.32], [9.429, 1.929, 1.556], [4.968, 4.731, 1.363], [0.146, 7.242, 6.105], [7.408, 4.393, 2.516], [6.194, 6.603, 7.484], [8.597, 7.577, 8.855], [6.558, 7.334, 2.575], [9.363, 2.687, 9.264], [1.332, 7.587, 8.4], [8.183, 9.037, 3.903], [0.118, 4.753, 4.92], [5.463, 1.839, 9.523], [0.288, 6.975, 0.684], [7.338, 9.9, 8.889], [1.467, 2.362, 0.026], [2.514, 0.672, 3.595], [5.468, 3.765, 6.507], [9.745, 2.563, 6.207], [4.259, 5.443, 8.848], [5.196, 9.501, 7.443], [2.757, 8.385, 6.584]], "Sc": [[1.374, 8.711, 0.073], [2.298, 5.723, 8.115], [0.591, 6.659, 4.095], [8.768, 0.022, 2.24], [8.257, 6.883, 6.961], [8.807, 0.111, 5.418], [5.492, 5.664, 5.769]], "Si": [[7.686, 7.474, 3.736], [8.683, 9.073, 9.486], [1.066, 5.611, 1.06], [3.817, 3.633, 6.411], [9.979, 4.194, 6.421], [10.195, 2.779, 0.39], [1.078, 8.317, 6.925], [6.8, 9.882, 7.32], [6.163, 1.242, 3.258], [1.212, 9.93, 3.323], [5.724, 6.113, 8.982], [3.546, 9.658, 7.257], [3.557, 1.187, 4.729], [5.803, 4.239, 2.676]]}}, "run_times": ["a learned potential's quench at 7 K/ps in LAMMPS, 4 melts to a run, 4 runs (399 to 401 atoms): 2,380 to 3,888 s each on 4 vCPUs (AMD EPYC).", "a learned potential's quench of 6 small cells in LAMMPS (80 atoms): 164 s on 4 vCPUs (AMD EPYC).", "r²SCAN relaxation, 6 runs (77 to 80 atoms): 42 to 120 s each on 16 vCPUs (Intel Xeon).", "r²SCAN single point, 6 runs (77 to 80 atoms): 8 to 13 s each on 16 vCPUs (Intel Xeon).", "HSE06 single point, 6 runs (77 to 80 atoms): 25 to 38 s each on 16 vCPUs (Intel Xeon)."]}